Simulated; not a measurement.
{"material": "Ibam SiSe₂(010) on Pmmn CrSBr(001)", "family": "junctions of semiconductors and insulators", "design": {"substrate": "CrSBr", "film": "SiSe2", "fit": 1}, "method": "One abrupt interface between two stoichiometric slabs in vacuum, at 0 K, with the film strained to the substrate. Indices are on the axes of each space group's standard setting. Each crystal was relaxed beforehand in r²SCAN+rVV10 in VASP. The learned potential PET-MAD ranked its faces and endings, and with D3 chose the arrangement, and but for magnetic metals and some other magnets set the film's thinning and inner displacements and each slab's far face, which DFT holds as they are. r²SCAN+rVV10 in our DFT code (PAW, 480 eV, dipole correction) relaxed up to 6 Å on each side of the interface, and the same atoms of each slab alone, for up to three pairs of endings. The values are those of the pair with the highest work of separation less the cost of its two cuts, which is the potential's less what the bare slabs gain in DFT. Band edges are those of the unstrained bulk crystals in HSE06, plus any spin–orbit shift from r²SCAN in VASP, lined up by the atoms' potentials in each slab's middle, and followed to the interface along any field there.", "check_against_measurements": {"summary": "The valence offsets were compared with published measurements on 103 pairs, whatever face was measured, and the conduction offsets on 40, many of them derived from measured gaps. They were 0.91 and 0.93 eV off (root mean square). Half of the valence offsets were within 0.38 eV, but 19 missed by over 1 eV, and the worst by 3.9 eV. Sorted afterwards, those with a face that is said to be made neutral by a partly filled plane, or with a warning of a field, did no better than predicting no change, and those with a gap of over 6 eV were about 1.2 eV off. The work and the dipole are unchecked. About a fifth of the library was added after this comparison: most of its magnets, ordered alloys and semimetals, every crystal of over 24 atoms, and those with Pr, Nd or a noble gas.", "properties": {"valence offset": {"bar": "missed, with a mean error in a change of 0.92 eV, against a bar of 0.35 and 1.76 for predicting no change", "least_change_taken_as_resolved": "0.95 eV"}, "conduction offset": {"bar": "missed, with a mean error in a change of 0.70 eV, against a bar of 0.35 and 1.42 for predicting no change", "least_change_taken_as_resolved": "0.95 eV"}}}, "known_limit": "Our DFT code often warns that a k-mesh, which is shifted off Γ, lacks the crystal's symmetry. For 107 bulk crystals with that warning, the HSE06 gaps were within 0.1 eV of VASP's. Its effect on the slabs is untested.", "warnings": ["HSE06 can miss a magnet's gap by over 1 eV. It makes those of iron(III)'s and chromium(III)'s oxides too wide, and those of manganese(II)'s compounds too narrow.", "Nothing tests how far the two crystals would react in time, or whether this interface could be grown. Other faces, endings or oxygen contents can give very different values."], "substrate": {"formula": "CrSBr", "space_group": "Pmmn", "lattice_lengths_A": [3.525, 4.746, 7.974], "face": "(001)", "cells_in_the_ending": 1, "outer_planes_before_relaxing": "Br, Cr at 1.8 Å, S at 2.2 Å", "on_the_relaxed_bare_face": "each element's outermost atom lies at a depth of 0.0 Å for Br, 1.8 Å for Cr and 2.2 Å for S", "hse06_gap_eV": 1.73, "r2scan_rvv10_gap_without_spin_orbit_coupling_eV": 0.89, "spin_orbit_coupling_included": true, "bare_ionisation_energy_eV": 6.88, "bare_electron_affinity_eV": 5.15}, "film": {"formula": "SiSe2", "space_group": "Ibam", "lattice_lengths_A": [6.008, 9.642, 5.851], "face": "(010)", "cells_in_the_ending": 1, "outer_planes_before_relaxing": "Se₂, Si₂ at 1.2 Å, Se₂ at 2.4 Å", "on_the_relaxed_bare_face": "each element's outermost atom lies at a depth of 0.0 Å for Se and 1.2 Å for Si", "note": "The lattice lengths are the unstrained crystal's, and the bare levels the strained film's.", "hse06_gap_eV": 2.66, "r2scan_rvv10_gap_without_spin_orbit_coupling_eV": 2.04, "spin_orbit_coupling_included": true, "bare_ionisation_energy_eV": 6.18, "bare_electron_affinity_eV": 3.52}, "fit": "3 cells of SiSe₂(010) on 6 of CrSBr(001), with [100] along [110], in 100.4 Å² and 180 atoms; the film is strained by +0.0% and −4.8% in the plane and +3.4% along its normal", "values": {"valence_offset_eV": 0.68, "conduction_offset_eV": 1.6, "work_of_separation_J_per_m2": 0.15, "shortest_distance_across_A": 3.66, "interface_dipole_eV": -0.02, "alignment": "staggered (type II), with the lower conduction edge in CrSBr and the higher valence edge in SiSe₂"}, "standard_errors": {}, "definitions": {"valence_offset_eV": "The film's valence edge less the substrate's.", "conduction_offset_eV": "The film's conduction edge less the substrate's.", "work_of_separation_J_per_m2": "The energy to part the interface into two relaxed slabs, with the film still strained.", "shortest_distance_across_A": "The shortest distance between an atom of the substrate and one of the film.", "interface_dipole_eV": "How far joining raises the film's levels against the substrate's, from where a common vacuum level puts them."}, "search": ["the learned potential PET-MAD, with D3's dispersion, relaxed 32 placings, and has a work of separation of 0.15 J/m² for this one", "CrSBr ends, before relaxing and in one cell of its face, in Br, Cr at 1.8 Å, S at 2.2 Å", "SiSe₂ ends, before relaxing and in one cell of its face, in Se₂, Si₂ at 1.2 Å, Se₂ at 2.4 Å", "the potential has no spin, and was given Al in place of Cr", "in the search, magnetic CrSBr kept its bulk's structure throughout"], "other_endings": [], "bonding": "shortest distance across 3.66 Å (Se–Br, the film's atom first); contacts within 1.17 times their covalent radii and 0.7 Å of both atoms' shortest: none", "magnetism": ["bulk CrSBr is ferromagnetic, with 3.1 µB on Cr and 3.0 µB for each formula unit, which came lowest from 7 collinear starts in VASP's r²SCAN before it was relaxed, though another nearly ties with it; longer and non-collinear orders weren't tried, and the real crystal's may differ", "in our DFT code's spheres, which differ from VASP's, its magnetic atoms nearest the interface have 2.8 µB on Cr, against 2.8 µB on Cr at the bare face; inside the slab they have 2.8 µB on Cr", "CrSBr's spin–orbit shifts are for one arbitrary direction of its spins", "with spins started as in the bulk, the joined cell has 108.0 µB, and its parts 108.0"], "moments_of_the_structures_atoms_bohr_magnetons": [-0.0, 2.78, -0.11, -0.11, 2.78, -0.0, -0.0, 2.78, -0.11, -0.11, 2.78, -0.0, -0.0, 2.78, -0.11, -0.11, 2.78, -0.0, -0.0, 2.78, -0.11, -0.11, 2.78, -0.0, -0.0, 2.78, -0.11, -0.11, 2.78, -0.0, -0.0, 2.78, -0.11, -0.11, 2.78, -0.0, -0.0, 2.78, -0.11, -0.11, 2.78, -0.0, -0.0, 2.78, -0.11, -0.11, 2.78, -0.0, -0.0, 2.78, -0.11, -0.11, 2.78, -0.0, -0.0, 2.78, -0.11, -0.11, 2.78, -0.0, -0.0, 2.78, -0.11, -0.11, 2.78, -0.0, -0.0, 2.78, -0.11, -0.11, 2.79, -0.0, -0.0, 2.78, -0.11, -0.11, 2.78, -0.0, -0.0, 2.78, -0.11, -0.11, 2.78, -0.0, -0.0, 2.78, -0.11, -0.11, 2.78, -0.0, -0.0, 2.78, -0.11, -0.11, 2.78, -0.0, -0.0, 2.78, -0.11, -0.11, 2.78, -0.0, -0.0, 2.78, -0.11, -0.11, 2.78, -0.0, 0.0, 0.0, 0.0, 0.0, -0.0, -0.0, 0.0, 0.0, 0.0, 0.0, -0.0, -0.0, -0.0, -0.0, 0.0, 0.0, -0.0, -0.0, -0.0, -0.0, -0.0, -0.0, -0.0, -0.0, 0.0, 0.0, 0.0, 0.0, -0.0, -0.0, 0.0, 0.0, 0.0, 0.0, -0.0, -0.0, -0.0, -0.0, 0.0, 0.0, -0.0, -0.0, -0.0, -0.0, -0.0, 0.0, -0.0, -0.0, 0.0, 0.0, 0.0, 0.0, -0.0, -0.0, 0.0, 0.0, 0.0, 0.0, -0.0, -0.0, -0.0, -0.0, 0.0, 0.0, -0.0, -0.0, -0.0, -0.0, 0.0, 0.0, -0.0, -0.0], "structure": {"cell_A": [[3.525, 4.746, 0.0], [-14.101, 9.492, 0.0], [0.0, 0.0, 56.0]], "symbols": "Br Cr S S Cr Br Br Cr S S Cr Br Br Cr S S Cr Br Br Cr S S Cr Br Br Cr S S Cr Br Br Cr S S Cr Br Br Cr S S Cr Br Br Cr S S Cr Br Br Cr S S Cr Br Br Cr S S Cr Br Br Cr S S Cr Br Br Cr S S Cr Br Br Cr S S Cr Br Br Cr S S Cr Br Br Cr S S Cr Br Br Cr S S Cr Br Br Cr S S Cr Br Br Cr S S Cr Br Se Se Si Si Se Se Se Se Si Si Se Se Se Se Si Si Se Se Se Se Si Si Se Se Se Se Si Si Se Se Se Se Si Si Se Se Se Se Si Si Se Se Se Se Si Si Se Se Se Se Si Si Se Se Se Se Si Si Se Se Se Se Si Si Se Se Se Se Si Si Se Se", "substrate_atoms": 108, "positions_from_the_learned_potential_A": [[-10.58, 11.86, 6.85], [-8.81, 11.86, 8.62], [-8.81, 9.49, 9.03], [-10.58, 11.86, 10.24], [-10.58, 9.49, 10.64], [-8.81, 9.49, 12.42], [-10.58, 11.86, 14.82], [-8.81, 11.86, 16.6], [-8.81, 9.49, 17.0], [-10.58, 11.86, 18.21], [-10.58, 9.49, 18.62], [-8.81, 9.49, 20.39], [-10.58, 11.86, 22.79], [-8.81, 11.86, 24.57], [-8.81, 9.49, 24.98], [-10.58, 11.86, 26.18], [-10.58, 9.49, 26.59], [-8.81, 9.49, 28.37], [-7.05, 7.12, 6.85], [-5.29, 7.12, 8.62], [-5.29, 4.75, 9.03], [-7.05, 7.12, 10.24], [-7.05, 4.75, 10.64], [-5.29, 4.75, 12.42], [-7.05, 7.12, 14.82], [-5.29, 7.12, 16.6], [-5.29, 4.75, 17.0], [-7.05, 7.12, 18.21], [-7.05, 4.75, 18.62], [-5.29, 4.75, 20.39], [-7.05, 7.12, 22.79], [-5.29, 7.12, 24.57], [-5.29, 4.75, 24.98], [-7.05, 7.12, 26.18], [-7.05, 4.75, 26.59], [-5.29, 4.75, 28.37], [-10.58, 7.12, 6.85], [-8.81, 7.12, 8.62], [-5.29, 9.49, 9.03], [-10.58, 7.12, 10.24], [-7.05, 9.49, 10.64], [-5.29, 9.49, 12.42], [-10.58, 7.12, 14.82], [-8.81, 7.12, 16.6], [-5.29, 9.49, 17.0], [-10.58, 7.12, 18.21], [-7.05, 9.49, 18.62], [-5.29, 9.49, 20.39], [-10.58, 7.12, 22.79], [-8.81, 7.12, 24.57], [-5.29, 9.49, 24.98], [-10.58, 7.12, 26.18], [-7.05, 9.49, 26.59], [-5.29, 9.49, 28.37], [-3.53, 7.12, 6.85], [-1.76, 7.12, 8.62], [-1.76, 4.75, 9.03], [-3.53, 7.12, 10.24], [-3.53, 4.75, 10.64], [-1.76, 4.75, 12.42], [-3.53, 7.12, 14.82], [-1.76, 7.12, 16.6], [-1.76, 4.75, 17.0], [-3.53, 7.12, 18.21], [-3.53, 4.75, 18.62], [-1.76, 4.75, 20.39], [-3.53, 7.12, 22.79], [-1.76, 7.12, 24.57], [-1.76, 4.75, 24.98], [-3.53, 7.12, 26.18], [-3.53, 4.75, 26.59], [-1.76, 4.75, 28.37], [0.0, 2.37, 6.85], [1.76, 2.37, 8.62], [-12.34, 9.49, 9.03], [0.0, 2.37, 10.24], [0.0, 0.0, 10.64], [-12.34, 9.49, 12.42], [0.0, 2.37, 14.82], [1.76, 2.37, 16.6], [-12.34, 9.49, 17.0], [0.0, 2.37, 18.21], [0.0, 0.0, 18.62], [-12.34, 9.49, 20.39], [0.0, 2.37, 22.79], [1.76, 2.37, 24.57], [-12.34, 9.49, 24.98], [0.0, 2.37, 26.18], [0.0, 0.0, 26.59], [-12.34, 9.49, 28.37], [-3.53, 2.37, 6.85], [-1.76, 2.37, 8.62], [1.76, 4.75, 9.03], [-3.53, 2.37, 10.24], [0.0, 4.75, 10.64], [1.76, 4.75, 12.42], [-3.53, 2.37, 14.82], [-1.76, 2.37, 16.6], [1.76, 4.75, 17.0], [-3.53, 2.37, 18.21], [0.0, 4.75, 18.62], [1.76, 4.75, 20.39], [-3.53, 2.37, 22.79], [-1.76, 2.37, 24.57], [1.76, 4.75, 24.98], [-3.53, 2.37, 26.18], [0.0, 4.75, 26.59], [1.76, 4.75, 28.37], [-11.5, 12.9, 49.15], [-1.16, 2.91, 49.14], [-1.63, 4.74, 47.9], [0.72, 3.16, 47.9], [-12.91, 10.81, 46.66], [0.26, 5.01, 46.67], [-1.49, 2.65, 44.13], [-11.16, 13.18, 44.13], [-1.04, 0.8, 42.89], [-3.38, 2.38, 42.9], [0.6, 5.27, 41.67], [-13.24, 10.56, 41.67], [-11.48, 12.93, 39.15], [-1.17, 2.9, 39.15], [-1.62, 4.75, 37.91], [0.73, 3.17, 37.92], [-12.92, 10.81, 36.68], [0.27, 5.02, 36.68], [-1.5, 2.56, 34.32], [-11.06, 13.12, 34.14], [-1.08, 0.75, 33.01], [-3.4, 2.36, 33.1], [0.5, 5.23, 31.88], [0.73, 1.13, 31.69], [-2.1, 6.58, 49.15], [-5.86, 6.07, 49.14], [-6.33, 7.91, 47.9], [-3.98, 6.33, 47.9], [-3.51, 4.48, 46.66], [-4.44, 8.18, 46.67], [-6.19, 5.81, 44.13], [-1.75, 6.86, 44.13], [-5.74, 3.96, 42.89], [-8.09, 5.54, 42.9], [-4.11, 8.44, 41.67], [-3.84, 4.23, 41.67], [-2.08, 6.6, 39.15], [-5.87, 6.06, 39.15], [-6.32, 7.91, 37.91], [-3.97, 6.33, 37.92], [-3.52, 4.48, 36.68], [-4.43, 8.19, 36.68], [-6.27, 5.88, 34.1], [-1.79, 6.94, 34.3], [-5.71, 3.99, 32.97], [-8.11, 5.51, 32.8], [-4.0, 8.39, 31.65], [-3.76, 4.22, 31.83], [-6.8, 9.74, 49.15], [-10.56, 9.23, 49.14], [-11.03, 11.07, 47.9], [-8.68, 9.49, 47.9], [-8.21, 7.65, 46.66], [-9.14, 11.34, 46.67], [-10.89, 8.97, 44.13], [-6.45, 10.02, 44.13], [-10.44, 7.12, 42.89], [-12.79, 8.71, 42.9], [-8.81, 11.6, 41.67], [-8.54, 7.4, 41.67], [-6.78, 9.77, 39.15], [-10.57, 9.23, 39.15], [-11.02, 11.08, 37.91], [-8.67, 9.5, 37.92], [-8.22, 7.65, 36.68], [-9.13, 11.35, 36.68], [-10.82, 8.99, 33.97], [-6.52, 10.01, 33.96], [-10.43, 7.13, 32.71], [-12.76, 8.75, 32.82], [-8.8, 11.73, 31.47], [-8.55, 7.29, 31.46]], "relaxed_positions_A": [[-10.58, 11.86, 6.85], [-8.81, 11.86, 8.62], [-8.81, 9.49, 9.03], [-10.58, 11.86, 10.24], [-10.58, 9.49, 10.64], [-8.81, 9.49, 12.42], [-10.58, 11.86, 14.82], [-8.81, 11.86, 16.6], [-8.81, 9.49, 17.0], [-10.58, 11.86, 18.21], [-10.58, 9.49, 18.62], [-8.81, 9.49, 20.39], [-10.58, 11.86, 22.79], [-8.81, 11.86, 24.57], [-8.81, 9.49, 24.98], [-10.58, 11.87, 26.18], [-10.58, 9.49, 26.59], [-8.81, 9.49, 28.37], [-7.05, 7.12, 6.85], [-5.29, 7.12, 8.62], [-5.29, 4.75, 9.03], [-7.05, 7.12, 10.24], [-7.05, 4.75, 10.64], [-5.29, 4.75, 12.42], [-7.05, 7.12, 14.82], [-5.29, 7.12, 16.6], [-5.29, 4.75, 17.0], [-7.05, 7.12, 18.21], [-7.05, 4.75, 18.62], [-5.29, 4.75, 20.39], [-7.05, 7.12, 22.79], [-5.29, 7.12, 24.57], [-5.29, 4.75, 24.98], [-7.05, 7.12, 26.18], [-7.05, 4.75, 26.59], [-5.29, 4.75, 28.38], [-10.58, 7.12, 6.85], [-8.81, 7.12, 8.62], [-5.29, 9.49, 9.03], [-10.58, 7.12, 10.24], [-7.05, 9.49, 10.64], [-5.29, 9.49, 12.42], [-10.58, 7.12, 14.82], [-8.81, 7.12, 16.6], [-5.29, 9.49, 17.0], [-10.58, 7.12, 18.21], [-7.05, 9.49, 18.62], [-5.29, 9.49, 20.39], [-10.58, 7.12, 22.79], [-8.81, 7.12, 24.57], [-5.29, 9.49, 24.98], [-10.58, 7.12, 26.18], [-7.05, 9.49, 26.59], [-5.3, 9.49, 28.37], [-3.53, 7.12, 6.85], [-1.76, 7.12, 8.62], [-1.76, 4.75, 9.03], [-3.53, 7.12, 10.24], [-3.53, 4.75, 10.64], [-1.76, 4.75, 12.42], [-3.53, 7.12, 14.82], [-1.76, 7.12, 16.6], [-1.76, 4.75, 17.0], [-3.53, 7.12, 18.21], [-3.53, 4.75, 18.62], [-1.76, 4.75, 20.39], [-3.53, 7.12, 22.79], [-1.76, 7.12, 24.57], [-1.76, 4.75, 24.98], [-3.53, 7.12, 26.19], [-3.53, 4.75, 26.6], [-1.76, 4.75, 28.39], [0.0, 2.37, 6.85], [1.76, 2.37, 8.62], [-12.34, 9.49, 9.03], [0.0, 2.37, 10.24], [0.0, 0.0, 10.64], [-12.34, 9.49, 12.42], [0.0, 2.37, 14.82], [1.76, 2.37, 16.6], [-12.34, 9.49, 17.0], [0.0, 2.37, 18.21], [0.0, 0.0, 18.62], [-12.34, 9.49, 20.39], [0.0, 2.37, 22.79], [1.76, 2.37, 24.57], [-12.34, 9.49, 24.98], [0.0, 2.37, 26.18], [0.0, -0.0, 26.59], [-12.33, 9.49, 28.37], [-3.53, 2.37, 6.85], [-1.76, 2.37, 8.62], [1.76, 4.75, 9.03], [-3.53, 2.37, 10.24], [0.0, 4.75, 10.64], [1.76, 4.75, 12.42], [-3.53, 2.37, 14.82], [-1.76, 2.37, 16.6], [1.76, 4.75, 17.0], [-3.53, 2.37, 18.21], [0.0, 4.75, 18.62], [1.76, 4.75, 20.39], [-3.53, 2.37, 22.79], [-1.76, 2.37, 24.57], [1.76, 4.75, 24.98], [-3.52, 2.37, 26.19], [0.0, 4.75, 26.6], [1.77, 4.74, 28.38], [-11.5, 12.9, 49.13], [-1.16, 2.91, 49.12], [-1.63, 4.74, 47.87], [0.72, 3.16, 47.88], [-12.92, 10.81, 46.64], [0.26, 5.01, 46.64], [-1.49, 2.64, 44.11], [-11.16, 13.18, 44.11], [-1.04, 0.79, 42.87], [-3.39, 2.38, 42.88], [0.59, 5.27, 41.64], [-13.24, 10.56, 41.64], [-11.48, 12.93, 39.12], [-1.17, 2.9, 39.12], [-1.62, 4.75, 37.88], [0.73, 3.17, 37.89], [-12.92, 10.81, 36.66], [0.27, 5.02, 36.66], [-1.49, 2.57, 34.31], [-11.06, 13.12, 34.14], [-1.07, 0.75, 33.01], [-3.4, 2.36, 33.1], [0.5, 5.23, 31.88], [0.73, 1.13, 31.68], [-2.1, 6.57, 49.13], [-5.86, 6.07, 49.12], [-6.33, 7.91, 47.87], [-3.98, 6.33, 47.88], [-3.52, 4.48, 46.64], [-4.44, 8.17, 46.64], [-6.19, 5.81, 44.11], [-1.76, 6.85, 44.11], [-5.74, 3.96, 42.87], [-8.09, 5.54, 42.88], [-4.11, 8.44, 41.64], [-3.84, 4.23, 41.64], [-2.08, 6.6, 39.12], [-5.87, 6.06, 39.12], [-6.33, 7.91, 37.88], [-3.97, 6.33, 37.89], [-3.52, 4.48, 36.66], [-4.43, 8.18, 36.66], [-6.27, 5.88, 34.1], [-1.79, 6.93, 34.29], [-5.71, 3.99, 32.97], [-8.1, 5.51, 32.8], [-4.0, 8.39, 31.64], [-3.77, 4.21, 31.83], [-6.8, 9.74, 49.13], [-10.56, 9.23, 49.12], [-11.03, 11.07, 47.87], [-8.68, 9.49, 47.88], [-8.22, 7.64, 46.64], [-9.14, 11.34, 46.64], [-10.89, 8.97, 44.11], [-6.46, 10.02, 44.11], [-10.44, 7.12, 42.87], [-12.79, 8.71, 42.88], [-8.81, 11.6, 41.64], [-8.54, 7.39, 41.64], [-6.78, 9.76, 39.12], [-10.57, 9.23, 39.12], [-11.03, 11.08, 37.88], [-8.67, 9.5, 37.89], [-8.22, 7.64, 36.66], [-9.13, 11.35, 36.66], [-10.82, 8.99, 33.97], [-6.52, 10.02, 33.96], [-10.43, 7.13, 32.71], [-12.77, 8.75, 32.82], [-8.8, 11.73, 31.46], [-8.55, 7.29, 31.46]], "largest_force_eV_per_A": 0.03}, "notes_on_the_results": {"warnings": ["Real CrSBr is an antiferromagnet, whose ferromagnetic layers alternate in direction."]}, "run_times": ["structure search with the learned potential PET-MAD and D3 (180 atoms): 220 s on 16 vCPUs (AMD EPYC).", "r²SCAN+rVV10 potentials and edges of a bulk crystal in our DFT code, 2 runs (6 atoms): 6 to 9 s each on 16 vCPUs (AMD EPYC).", "HSE06 band edges of a bulk crystal in our DFT code, 2 runs (6 atoms): 11 to 20 s each on 16 vCPUs (AMD EPYC, Intel Xeon).", "r²SCAN+rVV10 relaxation of a slab in our DFT code (180 atoms): 579 s on 60 vCPUs (Intel Xeon).", "r²SCAN+rVV10 single point of a slab in our DFT code (180 atoms): 297 s on 60 vCPUs (Intel Xeon).", "r²SCAN+rVV10 relaxation of a slab in our DFT code, 2 runs (72 to 108 atoms): 53 to 89 s each on 16 vCPUs (Intel Xeon).", "r²SCAN+rVV10 single point of a slab in our DFT code, 2 runs (72 to 108 atoms): 63 to 161 s each on 16 vCPUs (Intel Xeon)."]}